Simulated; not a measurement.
{"material": "Pm-3m TlCl(110) on R-3c Ga₂O₃(01-12)", "family": "junctions of semiconductors and insulators", "design": {"substrate": "Ga2O3 R-3c", "film": "TlCl", "fit": 1}, "method": "One abrupt interface between two stoichiometric slabs in vacuum, at 0 K, with the film strained to the substrate. Indices are on the axes of each space group's standard setting. Each crystal was relaxed beforehand in r²SCAN+rVV10 in VASP. The learned potential PET-MAD ranked its faces and endings, and with D3 chose the arrangement, and but for magnetic metals and some other magnets set the film's thinning and inner displacements and each slab's far face, which DFT holds as they are. r²SCAN+rVV10 in our DFT code (PAW, 480 eV, dipole correction) relaxed up to 6 Å on each side of the interface, and the same atoms of each slab alone, for up to three pairs of endings. The values are those of the pair with the highest work of separation less the cost of its two cuts, which is the potential's less what the bare slabs gain in DFT. Band edges are those of the unstrained bulk crystals in HSE06, plus any spin–orbit shift, lined up by the atoms' potentials in each slab's middle, and followed to the interface along any field there. The spin–orbit shifts of TlCl are HSE06's own, on that build. They're how far the whole zone's edges move, against the mean potential, when the coupling is turned on. The spin–orbit shifts of Ga₂O₃ are from r²SCAN in VASP.", "check_against_measurements": {"summary": "The valence offsets were compared with published measurements on 103 pairs, whatever face was measured, and the conduction offsets on 40, many of them derived from measured gaps. They were 0.91 and 0.93 eV off (root mean square). Half of the valence offsets were within 0.38 eV, but 19 missed by over 1 eV, and the worst by 3.9 eV. Sorted afterwards, those with a face that is said to be made neutral by a partly filled plane, or with a warning of a field, did no better than predicting no change, and those with a gap of over 6 eV were about 1.2 eV off. The work and the dipole are unchecked. About a fifth of the library was added after this comparison: most of its magnets, ordered alloys and semimetals, every crystal of over 24 atoms, and those with Pr, Nd or a noble gas.", "properties": {"valence offset": {"bar": "missed, with a mean error in a change of 0.92 eV, against a bar of 0.35 and 1.76 for predicting no change", "least_change_taken_as_resolved": "0.95 eV"}, "conduction offset": {"bar": "missed, with a mean error in a change of 0.70 eV, against a bar of 0.35 and 1.42 for predicting no change", "least_change_taken_as_resolved": "0.95 eV"}}}, "known_limit": "Our DFT code often warns that a k-mesh, which is shifted off Γ, lacks the crystal's symmetry. For 107 bulk crystals with that warning, the HSE06 gaps were within 0.1 eV of VASP's. Its effect on the slabs is untested.", "warnings": ["Nothing tests how far the two crystals would react in time, or whether this interface could be grown. Other faces, endings or oxygen contents can give very different values."], "caution": "Some of these results are doubtful; see the notes after them.", "substrate": {"formula": "Ga2O3", "space_group": "R-3c", "lattice_lengths_A": [4.985, 4.985, 13.421], "face": "(01-12)", "cells_in_the_ending": 1, "outer_planes_before_relaxing": "O₂, Ga₂ at 0.3 Å, O₂ at 1.1 Å, Ga₂ at 1.9 Å", "on_the_relaxed_bare_face": "each element's outermost atom lies at a depth of 0.0 Å for O and 0.4 Å for Ga", "hse06_gap_eV": 4.63, "r2scan_rvv10_gap_without_spin_orbit_coupling_eV": 3.53, "spin_orbit_coupling_included": true, "bare_ionisation_energy_eV": 8.14, "bare_electron_affinity_eV": 3.51}, "film": {"formula": "TlCl", "space_group": "Pm-3m", "lattice_lengths_A": [3.796, 3.796, 3.796], "face": "(110)", "cells_in_the_ending": 1, "outer_planes_before_relaxing": "TlCl, TlCl at 2.7 Å", "on_the_relaxed_bare_face": "each element's outermost atom lies at a depth of 0.0 Å for Tl and 0.0 Å for Cl", "note": "The lattice lengths are the unstrained crystal's, and the bare levels the strained film's.", "hse06_gap_eV": 2.22, "r2scan_rvv10_gap_without_spin_orbit_coupling_eV": 2.37, "spin_orbit_coupling_included": true, "bare_ionisation_energy_eV": 6.03, "bare_electron_affinity_eV": 3.81}, "fit": "4 cells of TlCl(110) on 3 of Ga₂O₃(01-12), with [1-10] along [01-1-1], in 79.6 Å² and 206 atoms; the film is strained by −0.9% and −1.5% in the plane and +1.2% along its normal", "values": {"valence_offset_eV": 1.56, "conduction_offset_eV": -0.85, "work_of_separation_J_per_m2": 0.61, "shortest_distance_across_A": 2.4, "interface_dipole_eV": -0.55, "alignment": "straddling (type I), with the lower conduction edge in TlCl and the higher valence edge in TlCl"}, "standard_errors": {}, "definitions": {"valence_offset_eV": "The film's valence edge less the substrate's.", "conduction_offset_eV": "The film's conduction edge less the substrate's.", "work_of_separation_J_per_m2": "The energy to part the interface into two relaxed slabs, with the film still strained.", "shortest_distance_across_A": "The shortest distance between an atom of the substrate and one of the film.", "interface_dipole_eV": "How far joining raises the film's levels against the substrate's, from where a common vacuum level puts them."}, "search": ["the learned potential PET-MAD, with D3's dispersion, relaxed 32 placings, and has a work of separation of 0.60 J/m² for this one", "Ga₂O₃ ends, before relaxing and in one cell of its face, in O₂, Ga₂ at 0.3 Å, O₂ at 1.1 Å, Ga₂ at 1.9 Å", "TlCl ends, before relaxing and in one cell of its face, in TlCl, TlCl at 2.7 Å"], "other_endings": [], "bonding": "shortest distance across 2.40 Å (Cl–Ga, the film's atom first); contacts within 1.17 times their covalent radii and 0.7 Å of both atoms' shortest: Cl–Ga 2.5 per nm² at 2.40–2.41 Å, Tl–Ga 1.3 per nm² at 3.07 Å", "structure": {"cell_A": [[0.0, 5.32, 0.0], [-14.956, 0.0, 0.0], [0.0, 0.0, 50.4]], "symbols": "O O Ga Ga O O Ga Ga O O O O Ga Ga O O Ga Ga O O O O Ga Ga O O Ga Ga O O O O Ga Ga O O Ga Ga O O O O Ga Ga O O Ga Ga O O O O Ga Ga O O Ga Ga O O O O Ga Ga O O Ga Ga O O O O Ga Ga O O Ga Ga O O O O Ga Ga O O Ga Ga O O O O Ga Ga O O Ga Ga O O O O Ga Ga O O Ga Ga O O O O Ga Ga O O Ga Ga O O O O Ga Ga O O Ga Ga O O O O Ga Ga O O Ga Ga O O O O Ga Ga O O Ga Ga O O Tl Cl Tl Cl Tl Cl Tl Cl Tl Cl Tl Cl Tl Cl Tl Cl Tl Cl Tl Cl Tl Cl Tl Cl Tl Cl Tl Cl Tl Cl Tl Cl Tl Cl Tl Cl Tl Cl Tl Cl Tl Cl Tl Cl Tl Cl Tl Cl Tl Cl Tl Cl Tl Cl Tl Cl", "substrate_atoms": 150, "positions_from_the_learned_potential_A": [[-9.24, 3.52, 7.4], [-8.21, 0.87, 7.4], [-7.65, 2.64, 7.83], [-4.81, 5.3, 7.83], [-5.94, 1.43, 8.39], [-6.52, 4.09, 8.39], [-5.03, 2.93, 9.2], [-7.43, 0.27, 9.2], [-8.26, 2.19, 9.64], [-9.19, 4.85, 9.64], [-6.71, 0.43, 10.99], [-5.75, 3.09, 10.99], [-4.98, 4.99, 11.36], [-7.48, 2.33, 11.36], [-8.46, 3.79, 12.12], [-8.99, 1.13, 12.12], [-7.48, 5.26, 12.88], [-4.99, 2.6, 12.88], [-5.74, 4.5, 13.22], [-6.72, 1.84, 13.22], [-9.21, 2.76, 14.65], [-8.23, 0.1, 14.65], [-7.48, 2.0, 14.98], [-4.99, 4.66, 14.98], [-5.97, 0.81, 15.75], [-6.5, 3.47, 15.75], [-4.99, 2.28, 16.51], [-7.48, 4.94, 16.51], [-8.23, 1.52, 16.85], [-9.21, 4.18, 16.85], [-6.72, 5.1, 18.28], [-5.74, 2.44, 18.28], [-4.99, 4.33, 18.62], [-7.48, 1.67, 18.62], [-8.46, 3.14, 19.36], [-8.99, 0.48, 19.36], [-7.48, 4.6, 20.13], [-4.99, 1.95, 20.1], [-5.74, 3.85, 20.5], [-6.72, 1.19, 20.48], [-9.2, 2.07, 21.83], [-8.22, 4.76, 21.88], [-7.47, 1.3, 22.25], [-4.99, 4.02, 22.26], [-5.99, 0.15, 23.06], [-6.52, 2.78, 23.06], [-4.91, 1.65, 23.53], [-7.54, 4.29, 23.86], [-8.28, 0.77, 24.11], [-9.2, 3.4, 24.04], [-4.25, 3.52, 7.4], [-3.22, 0.87, 7.4], [-2.67, 2.64, 7.83], [-14.78, 5.3, 7.83], [-0.96, 1.43, 8.39], [-1.53, 4.09, 8.39], [-0.04, 2.93, 9.2], [-2.45, 0.27, 9.2], [-3.27, 2.19, 9.64], [-4.2, 4.85, 9.64], [-1.72, 0.43, 10.99], [-0.77, 3.09, 10.99], [-14.95, 4.99, 11.36], [-2.49, 2.33, 11.36], [-3.47, 3.79, 12.12], [-4.01, 1.13, 12.12], [-2.49, 5.26, 12.88], [-0.0, 2.6, 12.88], [-0.76, 4.5, 13.22], [-1.74, 1.84, 13.22], [-4.23, 2.76, 14.65], [-3.25, 0.1, 14.65], [-2.49, 2.0, 14.98], [-0.0, 4.66, 14.98], [-0.98, 0.81, 15.75], [-1.51, 3.47, 15.75], [-0.0, 2.28, 16.51], [-2.49, 4.94, 16.51], [-3.25, 1.52, 16.85], [-4.23, 4.18, 16.85], [-1.74, 5.1, 18.28], [-0.76, 2.44, 18.28], [-0.0, 4.33, 18.62], [-2.49, 1.67, 18.62], [-3.47, 3.15, 19.36], [-4.0, 0.48, 19.36], [-2.5, 4.61, 20.14], [-0.01, 1.94, 20.12], [-0.77, 3.84, 20.51], [-1.72, 1.18, 20.51], [-4.2, 2.08, 21.8], [-3.24, 4.76, 21.9], [-2.48, 1.32, 22.28], [-0.08, 4.0, 22.3], [-0.99, 0.16, 23.15], [-1.53, 2.81, 23.11], [-14.83, 1.64, 23.62], [-2.64, 4.31, 23.86], [-3.33, 0.81, 24.1], [-4.27, 3.4, 24.03], [-14.22, 3.52, 7.4], [-13.19, 0.87, 7.4], [-12.64, 2.64, 7.83], [-9.79, 5.3, 7.83], [-10.93, 1.43, 8.39], [-11.5, 4.09, 8.39], [-10.01, 2.93, 9.2], [-12.42, 0.27, 9.2], [-13.24, 2.19, 9.64], [-14.17, 4.85, 9.64], [-11.7, 0.43, 10.99], [-10.74, 3.09, 10.99], [-9.97, 4.99, 11.36], [-12.47, 2.33, 11.36], [-13.44, 3.79, 12.12], [-13.98, 1.13, 12.12], [-12.46, 5.26, 12.88], [-9.97, 2.6, 12.88], [-10.73, 4.5, 13.22], [-11.71, 1.84, 13.22], [-14.2, 2.76, 14.65], [-13.22, 0.1, 14.65], [-12.46, 2.0, 14.98], [-9.97, 4.66, 14.98], [-10.95, 0.81, 15.75], [-11.48, 3.47, 15.75], [-9.97, 2.28, 16.51], [-12.46, 4.94, 16.51], [-13.22, 1.52, 16.85], [-14.2, 4.18, 16.85], [-11.71, 5.1, 18.28], [-10.73, 2.44, 18.28], [-9.97, 4.33, 18.62], [-12.46, 1.67, 18.62], [-13.44, 3.14, 19.37], [-13.97, 0.48, 19.37], [-12.47, 4.6, 20.13], [-9.98, 1.95, 20.11], [-10.74, 3.85, 20.53], [-11.7, 1.18, 20.5], [-14.18, 2.06, 21.85], [-13.26, 4.75, 21.87], [-12.44, 1.33, 22.26], [-9.94, 4.03, 22.29], [-10.97, 0.15, 23.11], [-11.51, 2.8, 23.13], [-9.84, 1.65, 23.6], [-12.63, 4.29, 23.66], [-13.23, 0.75, 24.13], [-14.22, 3.39, 24.07], [-0.55, 1.68, 43.0], [-2.42, 4.35, 42.93], [-0.54, 4.35, 40.29], [-2.41, 1.69, 40.35], [-0.54, 1.69, 37.54], [-2.41, 4.35, 37.54], [-0.54, 4.35, 34.82], [-2.41, 1.69, 34.82], [-0.54, 1.69, 32.11], [-2.41, 4.35, 32.11], [-0.45, 4.36, 29.44], [-2.38, 1.68, 29.17], [-0.39, 1.72, 26.73], [-2.18, 4.22, 26.24], [-4.29, 1.68, 43.0], [-6.16, 4.35, 42.93], [-4.28, 4.35, 40.29], [-6.15, 1.69, 40.35], [-4.28, 1.69, 37.54], [-6.15, 4.35, 37.54], [-4.28, 4.35, 34.82], [-6.15, 1.69, 34.82], [-4.28, 1.69, 32.11], [-6.15, 4.35, 32.11], [-4.36, 4.37, 29.36], [-6.1, 1.68, 29.36], [-4.14, 1.81, 26.49], [-6.51, 4.29, 26.04], [-8.03, 1.68, 43.0], [-9.9, 4.35, 42.93], [-8.02, 4.35, 40.29], [-9.89, 1.69, 40.35], [-8.02, 1.69, 37.54], [-9.89, 4.35, 37.54], [-8.02, 4.35, 34.82], [-9.89, 1.69, 34.82], [-8.02, 1.69, 32.11], [-9.89, 4.35, 32.11], [-8.15, 4.32, 29.21], [-9.89, 1.7, 29.52], [-8.16, 1.63, 26.56], [-10.08, 4.44, 26.87], [-11.77, 1.68, 43.0], [-13.64, 4.35, 42.93], [-11.76, 4.35, 40.29], [-13.63, 1.69, 40.35], [-11.76, 1.69, 37.54], [-13.63, 4.35, 37.54], [-11.76, 4.35, 34.82], [-13.63, 1.69, 34.82], [-11.76, 1.69, 32.11], [-13.63, 4.35, 32.11], [-11.73, 4.32, 29.36], [-13.69, 1.69, 29.38], [-11.91, 1.54, 26.32], [-13.6, 4.35, 26.98]], "relaxed_positions_A": [[-9.24, 3.52, 7.4], [-8.21, 0.87, 7.4], [-7.65, 2.64, 7.83], [-4.81, 5.3, 7.83], [-5.94, 1.43, 8.39], [-6.52, 4.09, 8.39], [-5.03, 2.93, 9.2], [-7.43, 0.27, 9.2], [-8.26, 2.19, 9.64], [-9.19, 4.85, 9.64], [-6.71, 0.43, 10.99], [-5.75, 3.09, 10.99], [-4.98, 4.99, 11.36], [-7.48, 2.33, 11.36], [-8.46, 3.79, 12.12], [-8.99, 1.13, 12.12], [-7.48, 5.26, 12.88], [-4.99, 2.6, 12.88], [-5.74, 4.5, 13.22], [-6.72, 1.84, 13.22], [-9.21, 2.76, 14.65], [-8.23, 0.1, 14.65], [-7.48, 2.0, 14.98], [-4.99, 4.66, 14.98], [-5.97, 0.81, 15.75], [-6.5, 3.47, 15.75], [-4.99, 2.28, 16.51], [-7.48, 4.94, 16.51], [-8.23, 1.52, 16.85], [-9.21, 4.18, 16.85], [-6.72, 5.1, 18.28], [-5.74, 2.44, 18.28], [-4.99, 4.33, 18.62], [-7.48, 1.67, 18.62], [-8.46, 3.15, 19.36], [-9.0, 0.48, 19.35], [-7.48, 4.6, 20.13], [-4.99, 1.95, 20.1], [-5.74, 3.86, 20.49], [-6.72, 1.19, 20.47], [-9.2, 2.07, 21.82], [-8.22, 4.75, 21.87], [-7.47, 1.3, 22.25], [-4.99, 4.03, 22.26], [-5.98, 0.16, 23.05], [-6.52, 2.78, 23.06], [-4.91, 1.66, 23.53], [-7.54, 4.29, 23.85], [-8.28, 0.78, 24.09], [-9.19, 3.41, 24.02], [-4.25, 3.52, 7.4], [-3.22, 0.87, 7.4], [-2.67, 2.64, 7.83], [-14.78, 5.3, 7.83], [-0.96, 1.43, 8.39], [-1.53, 4.09, 8.39], [-0.04, 2.93, 9.2], [-2.45, 0.27, 9.2], [-3.27, 2.19, 9.64], [-4.2, 4.85, 9.64], [-1.72, 0.43, 10.99], [-0.77, 3.09, 10.99], [-14.95, 4.99, 11.36], [-2.49, 2.33, 11.36], [-3.47, 3.79, 12.12], [-4.01, 1.13, 12.12], [-2.49, 5.26, 12.88], [0.0, 2.6, 12.88], [-0.76, 4.5, 13.22], [-1.74, 1.84, 13.22], [-4.23, 2.76, 14.65], [-3.25, 0.1, 14.65], [-2.49, 2.0, 14.98], [0.0, 4.66, 14.98], [-0.98, 0.81, 15.75], [-1.51, 3.47, 15.75], [0.0, 2.28, 16.51], [-2.49, 4.94, 16.51], [-3.25, 1.52, 16.85], [-4.23, 4.18, 16.85], [-1.74, 5.1, 18.28], [-0.76, 2.44, 18.28], [0.0, 4.33, 18.62], [-2.49, 1.67, 18.62], [-3.47, 3.15, 19.35], [-4.0, 0.48, 19.35], [-2.5, 4.61, 20.14], [-0.01, 1.94, 20.12], [-0.76, 3.85, 20.51], [-1.72, 1.19, 20.51], [-4.2, 2.08, 21.8], [-3.24, 4.76, 21.89], [-2.48, 1.33, 22.29], [-0.08, 4.01, 22.29], [-1.0, 0.17, 23.14], [-1.53, 2.81, 23.1], [-14.84, 1.65, 23.62], [-2.63, 4.31, 23.86], [-3.32, 0.81, 24.08], [-4.26, 3.41, 24.01], [-14.22, 3.52, 7.4], [-13.19, 0.87, 7.4], [-12.64, 2.64, 7.83], [-9.79, 5.3, 7.83], [-10.93, 1.43, 8.39], [-11.5, 4.09, 8.39], [-10.01, 2.93, 9.2], [-12.42, 0.27, 9.2], [-13.24, 2.19, 9.64], [-14.17, 4.85, 9.64], [-11.7, 0.43, 10.99], [-10.74, 3.09, 10.99], [-9.97, 4.99, 11.36], [-12.47, 2.33, 11.36], [-13.44, 3.79, 12.12], [-13.98, 1.13, 12.12], [-12.46, 5.26, 12.88], [-9.97, 2.6, 12.88], [-10.73, 4.5, 13.22], [-11.71, 1.84, 13.22], [-14.2, 2.76, 14.65], [-13.22, 0.1, 14.65], [-12.46, 2.0, 14.98], [-9.97, 4.66, 14.98], [-10.95, 0.81, 15.75], [-11.48, 3.47, 15.75], [-9.97, 2.28, 16.51], [-12.46, 4.94, 16.51], [-13.22, 1.52, 16.85], [-14.2, 4.18, 16.85], [-11.71, 5.1, 18.28], [-10.73, 2.44, 18.28], [-9.97, 4.33, 18.62], [-12.46, 1.67, 18.62], [-13.44, 3.14, 19.36], [-13.97, 0.48, 19.36], [-12.46, 4.6, 20.13], [-9.98, 1.95, 20.11], [-10.73, 3.85, 20.52], [-11.7, 1.19, 20.5], [-14.18, 2.06, 21.84], [-13.26, 4.74, 21.86], [-12.44, 1.34, 22.26], [-9.94, 4.03, 22.29], [-10.96, 0.15, 23.1], [-11.5, 2.8, 23.12], [-9.85, 1.66, 23.59], [-12.62, 4.3, 23.65], [-13.23, 0.77, 24.1], [-14.21, 3.41, 24.04], [-0.55, 1.69, 42.94], [-2.42, 4.36, 42.88], [-0.54, 4.36, 40.24], [-2.41, 1.7, 40.29], [-0.54, 1.7, 37.48], [-2.41, 4.36, 37.48], [-0.54, 4.36, 34.77], [-2.41, 1.7, 34.77], [-0.54, 1.7, 32.05], [-2.41, 4.36, 32.05], [-0.47, 4.36, 29.43], [-2.36, 1.69, 29.12], [-0.35, 1.72, 26.74], [-2.16, 4.23, 26.22], [-4.29, 1.69, 42.94], [-6.16, 4.36, 42.88], [-4.28, 4.36, 40.24], [-6.15, 1.7, 40.29], [-4.28, 1.7, 37.48], [-6.15, 4.36, 37.48], [-4.28, 4.36, 34.77], [-6.15, 1.7, 34.77], [-4.28, 1.7, 32.05], [-6.15, 4.36, 32.05], [-4.36, 4.38, 29.39], [-6.08, 1.69, 29.3], [-4.11, 1.81, 26.5], [-6.51, 4.31, 26.02], [-8.03, 1.69, 42.94], [-9.9, 4.36, 42.88], [-8.02, 4.36, 40.24], [-9.89, 1.7, 40.29], [-8.02, 1.7, 37.48], [-9.89, 4.36, 37.48], [-8.02, 4.36, 34.77], [-9.89, 1.7, 34.77], [-8.02, 1.7, 32.05], [-9.89, 4.36, 32.05], [-8.14, 4.33, 29.22], [-9.88, 1.71, 29.46], [-8.16, 1.64, 26.55], [-10.08, 4.47, 26.83], [-11.77, 1.69, 42.94], [-13.64, 4.36, 42.88], [-11.76, 4.36, 40.24], [-13.63, 1.7, 40.29], [-11.76, 1.7, 37.48], [-13.63, 4.36, 37.48], [-11.76, 4.36, 34.77], [-13.63, 1.7, 34.77], [-11.76, 1.7, 32.05], [-13.63, 4.36, 32.05], [-11.73, 4.34, 29.34], [-13.68, 1.69, 29.33], [-11.89, 1.57, 26.33], [-13.59, 4.36, 26.93]], "largest_force_eV_per_A": 0.026}, "notes_on_the_results": {"warnings": ["The comparison with measurements had no search of the whole zone, and took every spin–orbit shift from r²SCAN, so it doesn't test how the edges of TlCl are found here."]}, "run_times": ["structure search with the learned potential PET-MAD and D3 (206 atoms): 384 s on 16 vCPUs (Intel Xeon).", "r²SCAN+rVV10 potentials and edges of a bulk crystal in our DFT code, 2 runs (2 to 10 atoms): 4 to 5 s each on 16 vCPUs (AMD EPYC).", "HSE06 band edges of a bulk crystal in our DFT code, 2 runs (2 to 10 atoms): 4 to 7 s each on 16 vCPUs (AMD EPYC).", "r²SCAN+rVV10 relaxation of a slab in our DFT code, 3 runs (56 to 206 atoms): 106 to 765 s each on 16 vCPUs (AMD EPYC, Intel Xeon).", "r²SCAN+rVV10 single point of a slab in our DFT code, 3 runs (56 to 206 atoms): 18 to 304 s each on 16 vCPUs (AMD EPYC, Intel Xeon).", "HSE06 band edges of Ga₂O₃, at listed points and over the zone, in our DFT code (10 atoms): 16 s on 16 vCPUs (Intel Xeon).", "HSE06 band edges of TlCl, at listed points and over the zone, in our DFT code (2 atoms): 6 s on 16 vCPUs (AMD EPYC).", "HSE06 band edges of TlCl over the zone, without and with spin–orbit coupling, each started from r²SCAN, in our DFT code (2 atoms): 19 s on 16 vCPUs (Intel Xeon)."]}